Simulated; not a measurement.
{"formula": "La5Sn3S", "space_group": "P6_3/mcm", "property": "magnetic ground state among collinear orders", "method": {"name": "r²SCAN", "program": "dft", "known_error": "On metals with no moment on V to Ni or in an f shell in our tests, it told rightly whether a magnet has a net moment or is an antiferromagnet in 4 of 7, gave moments to 7 of 18 that have no magnetic order, and made weak magnets' moments several times too large. Its competing phases and elements may have used any of our builds. Put on one zero, their energies agreed within 0.13 meV per atom in nine of ten, but about one magnetic run in fifty ended in another state."}, "notes": ["The moments are spins alone, and a site's is that within a sphere whose radius is about 0.4 of its atom's shortest bond.", "A label such as La1 counts that element's sites, in the structure's order.", "The values with spin–orbit coupling rest on a further run, with no atom moved and the spins started along c. All the others leave it out.", "The polarisation is averaged over about 0.1 eV."], "caution": "Some of these results are doubtful; see the notes after them.", "structure": {"cell": {"a": 9.593, "c": 7.131}, "sites": [["La", "4d", "1/3", "2/3", 0], ["La", "6g", 0.2452, 0, 0.25], ["Sn", "6g", 0.6042, 0, 0.25], ["S", "2b", 0, 0, 0]], "relaxed_in": "r²SCAN", "starting_structure": "a guess, made by putting other elements into another crystal's structure, and relaxing or resizing it with learned potentials"}, "values": {"magnetic_order": "ferromagnetic", "kind_of_order_is_decided_in_this_method": true, "net_moment_μB_per_formula_unit": 0.89, "magnetisation_T": 0.037, "site_moments_μB": {"La1": 0.15, "La2": 0.04, "Sn": -0.04}, "spin_polarisation_at_fermi_level_percent": 53, "with_spin_orbit": {"sizes_of_spin_moments_μB": {"La": {"from": 0.05, "to": 0.17}}, "net_spin_moment_μB_per_formula_unit": 0.99}, "without_it_on_the_same_k_points": {"sizes_of_spin_moments_μB": {"La": {"from": 0.05, "to": 0.17}}, "net_spin_moment_μB_per_formula_unit": 0.99}, "list_of_orders": [{"order": "parallel spins", "energy_meV_per_magnetic_atom": 0}, {"order": "no moments", "energy_meV_per_magnetic_atom": 5.2}]}, "ground_state": {"method": "r²SCAN", "program": "dft", "energy_above_hull_meV_per_atom": 0}, "notes_on_the_results": {"notes": ["By their coarse meshes of k-points, the list's energies can be several meV off.", "DFT often gives a metal weak moments that the real one lacks, so this one's may not be real.", "This is the lowest state found from 14 collinear starts. The list's distances and energies, per magnetic atom, are from rougher runs with fewer k-points, on the structure relaxed from parallel spins. With the two compared states relaxed and with the full k-points, the best other state lies 8.5 meV per magnetic atom higher. The atoms that count as magnetic here are 2/5 of the La."]}}